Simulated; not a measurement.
{"material": "Pnma MoGe₂(001) on Fm-3m Li₂Se(110)", "family": "metals on semiconductors and insulators", "design": {"substrate": "Li2Se", "film": "MoGe2", "fit": 1}, "method": "One abrupt interface between two stoichiometric slabs in vacuum, at 0 K, with the film strained to the substrate. Indices are on the axes of each space group's standard setting. Each crystal was relaxed beforehand in r²SCAN+rVV10 in VASP. The learned potential PET-MAD ranked its faces and endings, and with D3 chose the arrangement, and but for magnetic metals and some other magnets set the film's thinning and inner displacements and each slab's far face, which DFT holds as they are. r²SCAN+rVV10 in our DFT code (PAW, 480 eV, dipole correction) relaxed up to 6 Å on each side of the interface, and the same atoms of each slab alone, for up to three pairs of endings. The values are those of the pair with the highest work of separation less the cost of its two cuts, which is the potential's less what the bare slabs gain in DFT. Band edges are those of the unstrained bulk crystals in HSE06, plus any spin–orbit shift from r²SCAN in VASP, lined up by the atoms' potentials in each slab's middle, and followed to the interface along any field there.", "check_against_measurements": {"summary": "The barriers were compared with published measurements on 249 pairs, whatever face was measured and with a pair's two barriers related by its measured gap, and were 0.45 eV off for electrons and 0.53 for holes (root mean square), with the largest misses on wide gaps. Their differences between two substrates under one metal beat predicting none, though for electrons only narrowly without the gaps of over 5 eV, but those between two metals on one substrate didn't: they were 0.44 eV off against 0.38, though 70% of those measured at 0.2 eV or more had the right sign. The works were compared with those of 62 pairs, mostly from liquid drops on ceramics or glass and then raised by 28% (the median by which the solid metals' calculated surface energies exceed their liquids' measured surface tensions), and were 0.76 J/m² too high on average, most of all on nitrides, SiC and diamond, and their differences were worse than predicting none (1.04 against 0.54 J/m²). The dipole is unchecked. Where two metals' barriers were calculated to differ by 0.65 eV or more, the measured difference was typically a third of that, so a ranking of metals is the calculation's, and may not hold in real contacts. The 25 electron barriers that were calculated at 0.6 eV or less, with 1.5 eV or more for holes, were 0.5 eV too low on average. About a fifth of the library was added after this comparison: most of its magnets, ordered alloys and semimetals, every crystal of over 24 atoms, and those with Pr, Nd or a noble gas. Eleven electron barriers with those metals, seven of them Cr's, were then 0.77 eV off, or 0.43 without Cr on BN, which was 2.2 eV too low. Three more were stopped unfinished.", "properties": {"electron barrier": {"bar": "missed, with an error in a change of substrate of 0.63 eV, against a bar of 0.40 and 1.31 for predicting no change", "least_change_taken_as_resolved": "0.65 eV"}, "hole barrier": {"bar": "missed, with an error in a change of substrate of 0.80 eV, against a bar of 0.40 and 1.71 for predicting no change", "least_change_taken_as_resolved": "0.8 eV"}}, "failed": {"a barrier's change between two metals on one substrate": "an error of 0.44 eV, against a bar of 0.40 and 0.38 for predicting no change", "work of separation": "an error in a change of 1.04 J/m², against a bar of 0.45 and 0.54 for predicting no change"}}, "known_limit": "Against measurements of liquid metals on crystals with a gap, this method's works of separation did worse than predicting no change. They are those of ideal, clean faces, and can be many times the measured ones, above all on diamond, SiC and nitrides. Our DFT code often warns that a k-mesh, which is shifted off Γ, lacks the crystal's symmetry. For 107 bulk crystals with that warning, the HSE06 gaps were within 0.1 eV of VASP's. Its effect on the slabs is untested.", "warnings": ["Nothing tests how far the two crystals would react in time, or whether this interface could be grown. Other faces, endings or oxygen contents can give very different values."], "caution": "Some of these results are doubtful; see the notes after them.", "substrate": {"formula": "Li2Se", "space_group": "Fm-3m", "lattice_lengths_A": [5.954, 5.954, 5.954], "face": "(110)", "cells_in_the_ending": 1, "outer_planes_before_relaxing": "Li₂Se, Li₂Se at 2.1 Å", "on_the_relaxed_bare_face": "each element's outermost atom lies at a depth of 0.0 Å for Se and 0.1 Å for Li", "hse06_gap_eV": 3.68, "r2scan_rvv10_gap_without_spin_orbit_coupling_eV": 3.4, "spin_orbit_coupling_included": true, "bare_ionisation_energy_eV": 5.78, "bare_electron_affinity_eV": 2.1}, "film": {"formula": "MoGe2", "space_group": "Pnma", "lattice_lengths_A": [6.334, 3.451, 8.56], "face": "(001)", "cells_in_the_ending": 1, "outer_planes_before_relaxing": "Ge, Mo at 0.3 Å, Mo at 1.7 Å, Ge at 2.0 Å", "on_the_relaxed_bare_face": "each element's outermost atom lies at a depth of 0.0 Å for Ge and 0.3 Å for Mo", "note": "The lattice lengths are the unstrained crystal's, and the bare levels the strained film's.", "bare_work_function_eV": 4.26}, "fit": "6 cells of MoGe₂(001) on 5 of Li₂Se(110), with [010] along [1-11], in 125.3 Å² and 243 atoms; the film is strained by −0.4% and −4.1% in the plane and +1.1% along its normal", "values": {"electron_barrier_eV": 1.34, "hole_barrier_eV": 2.34, "work_of_separation_J_per_m2": 0.78, "shortest_distance_across_A": 2.58, "interface_dipole_eV": 0.82}, "standard_errors": {}, "definitions": {"electron_barrier_eV": "The substrate's conduction edge less the Fermi level.", "hole_barrier_eV": "The Fermi level less the substrate's valence edge.", "work_of_separation_J_per_m2": "The energy to part the interface into two relaxed slabs, with the film still strained.", "shortest_distance_across_A": "The shortest distance between an atom of the substrate and one of the film.", "interface_dipole_eV": "How far joining raises the film's levels against the substrate's, from where a common vacuum level puts them."}, "search": ["the learned potential PET-MAD, with D3's dispersion, relaxed 32 placings of 2 pairs of endings, and has a work of separation of 1.05 J/m² for this one", "Li₂Se ends, before relaxing and in one cell of its face, in Li₂Se, Li₂Se at 2.1 Å", "MoGe₂ ends, before relaxing and in one cell of its face, in Ge, Mo at 0.3 Å, Mo at 1.7 Å, Ge at 2.0 Å"], "other_endings": ["in the same DFT with MoGe₂ ending in Ge, Ge at 0.7 Å, Ge at 1.5 Å, Mo at 1.8 Å, which ranks 0.18 J/m² behind: electron barrier 1.89 eV, hole barrier 1.78 eV, dipole +0.90 eV and work of separation 0.55 J/m², with a bare work function of 4.90 eV for MoGe₂ and Ge–Se nearest across (its joined cell's furthest atom, of Ge, moved 0.81 Å; less sure, for a rearranged bare slab)"], "bonding": "shortest distance across 2.58 Å (Ge–Li, the film's atom first); contacts within 1.17 times their covalent radii and 0.7 Å of both atoms' shortest: Ge–Li 7.2 per nm² at 2.58–2.83 Å, Mo–Se 4.8 per nm² at 2.60–3.13 Å, Ge–Se 0.8 per nm² at 2.64 Å, Mo–Li 5.6 per nm² at 2.81–3.09 Å", "structure": {"cell_A": [[-8.42, 5.954, 0.0], [-4.21, -11.908, 0.0], [0.0, 0.0, 44.8]], "symbols": "Li Li Se Li Li Se Li Li Se Li Li Se Li Li Se Li Li Se Li Li Se Li Li Se Li Li Se Li Li Se Li Li Se Li Li Se Li Li Se Li Li Se Li Li Se Li Li Se Li Li Se Li Li Se Li Li Se Li Li Se Li Li Se Li Li Se Li Li Se Li Li Se Li Li Se Li Li Se Li Li Se Li Li Se Li Li Se Li Li Se Li Li Se Li Li Se Li Li Se Li Li Se Li Li Se Li Li Se Li Li Se Li Li Se Li Li Se Li Li Se Li Li Se Li Li Se Li Li Se Li Li Se Li Li Se Ge Ge Ge Mo Mo Ge Ge Ge Ge Mo Mo Ge Ge Ge Ge Mo Mo Ge Ge Ge Ge Mo Mo Ge Ge Ge Ge Mo Mo Ge Ge Ge Ge Mo Mo Ge Ge Ge Ge Mo Mo Ge Ge Ge Ge Mo Mo Ge Ge Ge Ge Mo Mo Ge Ge Ge Ge Mo Mo Ge Ge Ge Ge Mo Mo Ge Ge Ge Ge Mo Mo Ge Ge Ge Ge Mo Mo Ge Ge Ge Ge Mo Mo Ge Ge Ge Ge Mo Mo Ge Ge Ge Ge Mo Mo Ge Ge Ge Ge Mo Mo Ge Ge Ge Ge Mo Mo Ge", "substrate_atoms": 135, "positions_from_the_learned_potential_A": [[-6.31, -4.63, 6.9], [-6.31, -1.32, 6.89], [-8.42, -5.95, 6.8], [-8.42, -1.47, 8.88], [-8.42, -4.49, 8.88], [-6.31, -2.98, 8.84], [-6.31, -4.47, 10.98], [-6.31, -1.48, 10.98], [-8.42, -5.95, 10.99], [-8.42, -1.49, 13.07], [-8.42, -4.47, 13.07], [-6.32, -2.98, 13.07], [-6.32, -4.47, 15.18], [-6.32, -1.49, 15.18], [-8.42, -5.95, 15.18], [-8.42, -1.49, 17.28], [-8.42, -4.47, 17.28], [-6.32, -2.98, 17.28], [-6.38, -4.53, 19.3], [-6.35, -1.5, 19.33], [-8.44, -6.0, 19.43], [-8.39, -1.58, 21.31], [-8.49, -4.53, 21.55], [-6.47, -3.07, 21.33], [-6.22, -4.5, 23.38], [-7.44, -1.9, 24.42], [-8.45, -6.16, 23.84], [-6.31, 1.32, 6.9], [-10.52, -7.28, 6.89], [-8.42, -0.0, 6.8], [-8.42, 4.49, 8.88], [-8.42, 1.46, 8.88], [-6.31, 2.98, 8.84], [-6.31, 1.49, 10.98], [-10.52, -7.44, 10.98], [-8.42, -0.0, 10.99], [-8.42, 4.47, 13.07], [-8.42, 1.49, 13.07], [-6.32, 2.98, 13.07], [-6.32, 1.49, 15.18], [-6.32, 4.47, 15.18], [-8.42, 0.0, 15.18], [-8.42, 4.47, 17.28], [-8.42, 1.49, 17.28], [-6.32, 2.98, 17.28], [-6.34, 1.49, 19.36], [-10.49, -7.45, 19.35], [-8.43, 0.04, 19.44], [-8.41, 4.4, 21.31], [-8.41, 1.55, 21.61], [-6.25, 2.95, 21.48], [-5.99, 1.36, 23.36], [-6.47, 4.47, 23.73], [-8.21, 0.42, 24.03], [-2.1, -4.63, 6.9], [-2.1, -1.32, 6.89], [-4.21, -5.95, 6.8], [-4.21, -1.47, 8.88], [-4.21, -4.49, 8.88], [-2.1, -2.98, 8.84], [-2.1, -4.47, 10.98], [-2.1, -1.48, 10.98], [-4.21, -5.95, 10.99], [-4.21, -1.49, 13.07], [-4.21, -4.47, 13.07], [-2.1, -2.98, 13.07], [-2.1, -4.47, 15.18], [-2.1, -1.49, 15.18], [-4.21, -5.95, 15.18], [-4.21, -1.49, 17.28], [-4.21, -4.47, 17.28], [-2.1, -2.98, 17.28], [-2.09, -4.44, 19.37], [-2.11, -1.46, 19.36], [-4.21, -5.96, 19.33], [-4.49, -1.55, 21.55], [-4.24, -4.28, 21.2], [-2.14, -2.88, 21.45], [-2.24, -3.97, 23.77], [-2.26, -1.13, 23.31], [-4.0, -5.69, 23.19], [-2.1, 1.32, 6.9], [-6.31, -7.28, 6.89], [-4.21, -0.0, 6.8], [-8.42, -7.42, 8.88], [-4.21, 1.46, 8.88], [-6.31, -8.93, 8.84], [-2.1, 1.49, 10.98], [-6.31, -7.44, 10.98], [-4.21, -0.0, 10.99], [-8.42, -7.44, 13.07], [-4.21, 1.49, 13.07], [-6.32, -8.93, 13.07], [-6.32, -10.42, 15.18], [-6.32, -7.44, 15.18], [-4.21, 0.0, 15.18], [-8.42, -7.44, 17.28], [-4.21, 1.49, 17.28], [-6.32, -8.93, 17.28], [-6.25, -10.43, 19.34], [-6.32, -7.46, 19.4], [-4.22, -0.01, 19.45], [-8.41, -7.44, 21.6], [-4.11, 1.75, 21.15], [-6.26, -8.92, 21.6], [-5.69, -10.24, 24.09], [-5.91, -7.39, 23.58], [-5.0, -1.44, 24.12], [-10.52, -4.63, 6.9], [-10.52, -1.32, 6.89], [-12.63, -5.95, 6.8], [-4.21, -7.42, 8.88], [-4.21, -10.44, 8.88], [-10.52, -2.98, 8.84], [-10.52, -4.47, 10.98], [-10.52, -1.48, 10.98], [-12.63, -5.95, 10.99], [-4.21, -7.44, 13.07], [-4.21, -10.42, 13.07], [-10.53, -2.98, 13.07], [-10.53, -4.47, 15.18], [-10.53, -1.49, 15.18], [0.0, 0.0, 15.18], [-4.21, -7.44, 17.28], [-4.21, -10.42, 17.28], [-10.53, -2.98, 17.28], [-10.5, -4.46, 19.36], [-10.52, -1.47, 19.34], [-12.61, -5.94, 19.33], [-4.14, -7.43, 21.37], [-4.2, -10.37, 21.35], [-10.49, -2.93, 21.53], [-10.8, -4.34, 23.64], [-10.47, -1.18, 23.52], [-8.43, 5.88, 23.21], [-3.84, -5.62, 38.0], [-8.43, 2.77, 37.25], [-2.46, -3.66, 36.26], [-10.58, -0.27, 35.97], [-8.81, 2.23, 34.65], [-4.19, -6.12, 34.35], [-10.17, 0.31, 33.5], [-2.18, -3.27, 32.8], [-8.16, 3.16, 31.99], [-3.54, -5.19, 31.65], [-1.77, -2.7, 30.35], [-9.93, 0.68, 29.94], [-3.92, -5.84, 29.13], [-8.55, 2.74, 28.41], [-2.57, -3.83, 26.67], [-10.6, -0.3, 27.29], [-8.64, 2.2, 25.93], [-4.29, -6.13, 25.7], [-3.14, 1.33, 38.0], [-3.52, -8.14, 37.25], [-5.96, -8.62, 36.26], [-1.46, 0.72, 35.97], [-3.9, -8.69, 34.65], [-3.49, 0.82, 34.35], [-5.26, -10.61, 33.5], [-5.69, -8.24, 32.8], [-3.24, -7.76, 31.99], [-2.83, 1.76, 31.65], [-5.29, -7.67, 30.38], [-5.0, -10.24, 29.91], [-3.21, 1.15, 29.12], [-3.64, -8.32, 28.42], [-6.17, -8.75, 26.64], [-1.48, 0.71, 27.22], [-3.83, -8.61, 26.0], [-3.55, 0.96, 25.58], [-9.46, -1.65, 38.0], [-5.63, 0.79, 37.25], [-8.07, 0.31, 36.26], [-7.78, -2.26, 35.97], [-6.01, 0.24, 34.65], [-9.81, -2.15, 34.35], [-7.37, -1.68, 33.5], [-7.79, 0.69, 32.8], [-5.35, 1.17, 31.99], [-9.15, -1.22, 31.65], [-7.4, 1.24, 30.32], [-7.13, -1.35, 29.95], [-9.64, -1.81, 29.16], [-5.62, 0.78, 28.46], [-8.07, 0.31, 27.56], [-7.78, -2.24, 27.39], [-6.03, 0.23, 25.9], [-9.78, -2.21, 25.82], [-0.33, -0.66, 38.0], [-9.13, -4.18, 37.25], [-11.58, -4.66, 36.26], [-7.08, 4.69, 35.97], [-9.52, -4.72, 34.65], [-0.68, -1.16, 34.35], [-10.87, -6.64, 33.5], [-11.3, -4.27, 32.8], [-8.86, -3.79, 31.99], [-8.45, 5.73, 31.65], [-10.91, -3.71, 30.38], [-10.63, -6.27, 29.93], [-0.41, -0.78, 29.1], [-9.26, -4.18, 28.45], [-11.68, -4.99, 26.43], [-7.07, 4.6, 27.25], [-9.26, -4.66, 25.97], [-0.73, -1.25, 25.63], [-6.65, -3.64, 38.0], [-2.82, -1.2, 37.25], [-5.26, -1.68, 36.26], [-4.97, -4.24, 35.97], [-3.2, -1.74, 34.65], [-7.0, -4.14, 34.35], [-4.56, -3.66, 33.5], [-4.99, -1.29, 32.8], [-2.54, -0.81, 31.99], [-6.34, -3.2, 31.65], [-4.59, -0.73, 30.31], [-4.3, -3.33, 29.92], [-6.8, -3.85, 29.17], [-2.8, -1.29, 28.43], [-5.26, -1.64, 27.58], [-4.95, -4.23, 27.36], [-3.25, -1.56, 25.96], [-6.83, -3.93, 25.81], [-5.95, 3.31, 38.0], [-6.33, -6.16, 37.25], [-8.77, -6.64, 36.26], [-4.27, 2.7, 35.97], [-6.71, -6.7, 34.65], [-6.3, 2.81, 34.35], [-8.07, -8.62, 33.5], [-8.49, -6.25, 32.8], [-6.05, -5.77, 31.99], [-5.64, 3.74, 31.65], [-8.11, -5.7, 30.34], [-7.81, -8.28, 29.92], [-6.11, 3.15, 29.18], [-6.3, -6.26, 28.46], [-8.77, -6.61, 27.62], [-4.31, 2.7, 27.34], [-6.8, -6.44, 26.0], [-6.18, 2.78, 25.7]], "relaxed_positions_A": [[-6.31, -4.63, 6.9], [-6.31, -1.32, 6.89], [-8.42, -5.95, 6.8], [-8.42, -1.47, 8.88], [-8.42, -4.49, 8.88], [-6.31, -2.98, 8.84], [-6.31, -4.47, 10.98], [-6.31, -1.48, 10.98], [-8.42, -5.95, 10.99], [-8.42, -1.49, 13.07], [-8.42, -4.47, 13.07], [-6.32, -2.98, 13.07], [-6.32, -4.47, 15.18], [-6.32, -1.49, 15.18], [-8.42, -5.95, 15.18], [-8.42, -1.49, 17.28], [-8.42, -4.47, 17.28], [-6.32, -2.98, 17.28], [-6.38, -4.51, 19.35], [-6.35, -1.5, 19.37], [-8.44, -6.0, 19.42], [-8.4, -1.5, 21.44], [-8.49, -4.54, 21.57], [-6.47, -3.05, 21.38], [-6.27, -4.53, 23.41], [-7.45, -1.9, 24.43], [-8.44, -6.18, 23.8], [-6.31, 1.32, 6.9], [-10.52, -7.28, 6.89], [-8.42, -0.0, 6.8], [-8.42, 4.49, 8.88], [-8.42, 1.46, 8.88], [-6.31, 2.98, 8.84], [-6.31, 1.49, 10.98], [-10.52, -7.44, 10.98], [-8.42, -0.0, 10.99], [-8.42, 4.47, 13.07], [-8.42, 1.49, 13.07], [-6.32, 2.98, 13.07], [-6.32, 1.49, 15.18], [-6.32, 4.47, 15.18], [-8.42, 0.0, 15.18], [-8.42, 4.47, 17.28], [-8.42, 1.49, 17.28], [-6.32, 2.98, 17.28], [-6.32, 1.49, 19.43], [-10.5, -7.48, 19.4], [-8.43, 0.05, 19.44], [-8.4, 4.42, 21.39], [-8.46, 1.57, 21.68], [-6.25, 2.9, 21.56], [-6.06, 1.23, 23.46], [-6.43, 4.43, 23.79], [-8.36, 0.39, 24.02], [-2.1, -4.63, 6.9], [-2.1, -1.32, 6.89], [-4.21, -5.95, 6.8], [-4.21, -1.47, 8.88], [-4.21, -4.49, 8.88], [-2.1, -2.98, 8.84], [-2.1, -4.47, 10.98], [-2.1, -1.48, 10.98], [-4.21, -5.95, 10.99], [-4.21, -1.49, 13.07], [-4.21, -4.47, 13.07], [-2.1, -2.98, 13.07], [-2.1, -4.47, 15.18], [-2.1, -1.49, 15.18], [-4.21, -5.95, 15.18], [-4.21, -1.49, 17.28], [-4.21, -4.47, 17.28], [-2.1, -2.98, 17.28], [-2.09, -4.42, 19.41], [-2.13, -1.46, 19.41], [-4.2, -5.94, 19.33], [-4.46, -1.57, 21.63], [-4.23, -4.31, 21.28], [-2.15, -2.87, 21.52], [-2.34, -4.01, 23.88], [-2.25, -1.07, 23.44], [-4.09, -5.74, 23.27], [-2.1, 1.32, 6.9], [-6.31, -7.28, 6.89], [-4.21, -0.0, 6.8], [-8.42, -7.42, 8.88], [-4.21, 1.46, 8.88], [-6.31, -8.93, 8.84], [-2.1, 1.49, 10.98], [-6.31, -7.44, 10.98], [-4.21, -0.0, 10.99], [-8.42, -7.44, 13.07], [-4.21, 1.49, 13.07], [-6.32, -8.93, 13.07], [-6.32, -10.42, 15.18], [-6.32, -7.44, 15.18], [-4.21, 0.0, 15.18], [-8.42, -7.44, 17.28], [-4.21, 1.49, 17.28], [-6.32, -8.93, 17.28], [-6.28, -10.42, 19.38], [-6.31, -7.43, 19.4], [-4.22, 0.0, 19.47], [-8.41, -7.48, 21.6], [-4.06, 1.62, 21.43], [-6.22, -8.89, 21.52], [-5.77, -10.17, 23.79], [-6.03, -7.41, 23.6], [-4.95, -1.55, 24.25], [-10.52, -4.63, 6.9], [-10.52, -1.32, 6.89], [-12.63, -5.95, 6.8], [-4.21, -7.42, 8.88], [-4.21, -10.44, 8.88], [-10.52, -2.98, 8.84], [-10.52, -4.47, 10.98], [-10.52, -1.48, 10.98], [-12.63, -5.95, 10.99], [-4.21, -7.44, 13.07], [-4.21, -10.42, 13.07], [-10.53, -2.98, 13.07], [-10.53, -4.47, 15.18], [-10.53, -1.49, 15.18], [0.0, 0.0, 15.18], [-4.21, -7.44, 17.28], [-4.21, -10.42, 17.28], [-10.53, -2.98, 17.28], [-10.49, -4.45, 19.39], [-10.51, -1.47, 19.38], [-12.6, -5.95, 19.33], [-4.13, -7.41, 21.41], [-4.15, -10.39, 21.37], [-10.48, -2.92, 21.56], [-10.7, -4.4, 23.7], [-10.51, -1.19, 23.66], [-8.37, 5.92, 23.3], [-3.82, -5.68, 38.13], [-8.41, 2.71, 37.37], [-2.44, -3.73, 36.38], [-10.56, -0.34, 36.09], [-8.79, 2.16, 34.77], [-4.17, -6.19, 34.47], [-10.15, 0.24, 33.62], [-2.16, -3.34, 32.93], [-8.13, 3.09, 32.11], [-3.51, -5.25, 31.78], [-1.74, -2.75, 30.49], [-9.9, 0.64, 30.04], [-3.88, -5.92, 29.26], [-8.58, 2.69, 28.54], [-2.56, -3.84, 26.88], [-10.58, -0.37, 27.37], [-8.65, 2.14, 26.07], [-4.33, -6.14, 25.86], [-3.12, 1.26, 38.13], [-3.5, -8.21, 37.37], [-5.94, -8.69, 36.38], [-1.44, 0.65, 36.09], [-3.88, -8.75, 34.77], [-3.47, 0.76, 34.47], [-5.24, -10.67, 33.62], [-5.67, -8.3, 32.93], [-3.22, -7.82, 32.11], [-2.81, 1.69, 31.78], [-5.27, -7.73, 30.5], [-4.97, -10.29, 30.04], [-3.16, 1.11, 29.23], [-3.74, -8.49, 28.52], [-6.29, -8.97, 26.21], [-1.49, 0.6, 27.31], [-3.84, -8.61, 26.06], [-3.62, 1.02, 25.25], [-9.43, -1.72, 38.13], [-5.61, 0.72, 37.37], [-8.05, 0.24, 36.38], [-7.76, -2.32, 36.09], [-5.99, 0.18, 34.77], [-9.79, -2.22, 34.47], [-7.35, -1.74, 33.62], [-7.77, 0.63, 32.93], [-5.33, 1.11, 32.11], [-9.13, -1.28, 31.78], [-7.38, 1.18, 30.43], [-7.12, -1.42, 30.05], [-9.66, -1.86, 29.27], [-5.58, 0.74, 28.59], [-8.04, 0.25, 27.75], [-7.74, -2.31, 27.49], [-5.99, 0.16, 26.06], [-9.77, -2.37, 25.98], [-0.31, -0.72, 38.13], [-9.11, -4.24, 37.37], [-11.56, -4.72, 36.38], [-7.06, 4.62, 36.09], [-9.5, -4.78, 34.77], [-0.66, -1.22, 34.47], [-10.85, -6.7, 33.62], [-11.28, -4.33, 32.93], [-8.84, -3.85, 32.11], [-8.43, 5.66, 31.78], [-10.88, -3.76, 30.5], [-10.6, -6.31, 30.06], [-0.37, -0.82, 29.23], [-9.27, -4.25, 28.58], [-11.6, -4.94, 26.74], [-7.06, 4.55, 27.34], [-9.15, -4.82, 26.1], [-0.67, -1.3, 25.74], [-6.63, -3.7, 38.13], [-2.8, -1.26, 37.37], [-5.24, -1.74, 36.38], [-4.95, -4.31, 36.09], [-3.18, -1.81, 34.77], [-6.98, -4.2, 34.47], [-4.54, -3.73, 33.62], [-4.97, -1.35, 32.93], [-2.52, -0.88, 32.11], [-6.32, -3.27, 31.78], [-4.58, -0.79, 30.43], [-4.27, -3.39, 30.03], [-6.77, -3.94, 29.29], [-2.75, -1.37, 28.6], [-5.23, -1.69, 27.77], [-4.93, -4.28, 27.5], [-3.17, -1.5, 26.15], [-6.74, -3.93, 25.87], [-5.93, 3.25, 38.13], [-6.31, -6.22, 37.37], [-8.75, -6.7, 36.38], [-4.25, 2.64, 36.09], [-6.69, -6.77, 34.77], [-6.28, 2.75, 34.47], [-8.05, -8.69, 33.62], [-8.47, -6.32, 32.93], [-6.03, -5.84, 32.11], [-5.62, 3.68, 31.78], [-8.09, -5.77, 30.46], [-7.78, -8.35, 30.04], [-6.1, 3.1, 29.28], [-6.24, -6.42, 28.56], [-8.74, -6.7, 27.85], [-4.25, 2.67, 27.44], [-6.84, -6.48, 26.14], [-6.14, 2.65, 25.85]], "largest_force_eV_per_A": 0.04}, "notes_on_the_results": {"warnings": ["The joined cell has rearranged, moving an atom of Se in Li₂Se by 1.8 Å and an atom of Ge in MoGe₂ by 1.6 Å, and another search could end elsewhere.", "Alone, the slab of MoGe₂ has rearranged, moving an atom of Ge by 1.6 Å. Its bare levels are that slab's, and the work is measured against it."]}, "run_times": ["structure search with the learned potential PET-MAD and D3 (243 atoms): 676 s on 16 vCPUs (AMD EPYC).", "r²SCAN+rVV10 potentials and edges of a bulk crystal in our DFT code (3 atoms): 9 s on 16 vCPUs (AMD EPYC).", "HSE06 band edges of a bulk crystal in our DFT code (3 atoms): 5 s on 16 vCPUs (AMD EPYC).", "r²SCAN+rVV10 relaxation of a slab in our DFT code, 6 runs (108 to 243 atoms): 96 to 1,740 s each on 16 vCPUs (Intel Xeon).", "r²SCAN+rVV10 single point of a slab in our DFT code, 2 runs (243 atoms): 535 to 546 s each on 60 vCPUs (AMD EPYC, Intel Xeon).", "r²SCAN+rVV10 single point of a slab in our DFT code, 3 runs (108 to 135 atoms): 250 to 325 s each on 16 vCPUs (Intel Xeon)."]}